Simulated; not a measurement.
{"formula": "Lu3Y13O24", "space_group": "P1", "property": "elastic stiffness", "method": {"name": "r²SCAN, from the stresses under strains of about 1% with the atoms relaxed, at 0 K", "program": "dft", "known_error": "In our tests of r²SCAN on semiconductors and insulators without moments, the bulk modulus was typically 6% from the measured one (167 crystals), and the shear modulus 4%, mostly too high (57)."}, "notes": ["The constants are the independent ones, in Voigt's notation, with x along a and y in the plane of a and b.", "The first three moduli are a polycrystal's, as Hill's means of Reuss's and Voigt's bounds, and they give the sound speeds and the Debye temperature. The hydrostatic bulk modulus is a single crystal's, in the limit of zero pressure. The minimum conductivity is Cahill's estimate of what vibrations alone would carry in the same solid fully disordered, at high temperature, and isn't the crystal's.", "An elastically stable crystal can still have unstable vibrations.", "The remaining notes are on the crystal's structure and ground state.", "The gap in r²SCAN is typically 20 to 30% too narrow, by our tests."], "structure": {"cell": {"a": 9.138, "b": 9.146, "c": 9.151, "alpha": 109.48, "beta": 109.45, "gamma": 109.39}, "sites": [["Lu", "1a", 0, 0, 0], ["Lu", "1a", 0.2162, 0.7524, 0.9674], ["Lu", "1a", 0.4993, 0.0006, 0.4986], ["Y", "1a", 0.034, 0.7849, 0.2489], ["Y", "1a", 0.2487, 0.0323, 0.7827], ["Y", "1a", 0.2493, 0.5347, 0.2819], ["Y", "1a", 0.2829, 0.25, 0.5318], ["Y", "1a", 0.4667, 0.7191, 0.7503], ["Y", "1a", 0.4977, 0.5006, 1], ["Y", "1a", 0.5308, 0.2813, 0.2499], ["Y", "1a", 0.7158, 0.7511, 0.4684], ["Y", "1a", 0.7488, 0.9673, 0.2167], ["Y", "1a", 0.7504, 0.4681, 0.7186], ["Y", "1a", 0.782, 0.2488, 0.0321], ["Y", "1a", 0.9657, 0.217, 0.7507], ["Y", "1a", 0.9999, 0.5011, 0.5013], ["O", "1a", 0.0143, 0.4729, 0.7453], ["O", "1a", 0.0328, 0.0441, 0.2682], ["O", "1a", 0.043, 0.2684, 0.0329], ["O", "1a", 0.2273, 0.2705, 0.759], ["O", "1a", 0.2287, 0.4592, 0.4893], ["O", "1a", 0.2372, 0.7711, 0.7308], ["O", "1a", 0.2637, 0.9887, 0.5319], ["O", "1a", 0.2674, 0.0299, 0.0428], ["O", "1a", 0.2748, 0.7661, 0.2277], ["O", "1a", 0.457, 0.49, 0.2292], ["O", "1a", 0.4644, 0.7407, 0.0108], ["O", "1a", 0.4899, 0.2258, 0.4579], ["O", "1a", 0.5082, 0.7764, 0.5423], ["O", "1a", 0.5301, 0.2606, 0.9893], ["O", "1a", 0.5421, 0.5119, 0.7725], ["O", "1a", 0.724, 0.2352, 0.7681], ["O", "1a", 0.7319, 0.9669, 0.957], ["O", "1a", 0.7358, 0.0117, 0.4679], ["O", "1a", 0.7612, 0.23, 0.272], ["O", "1a", 0.7702, 0.5421, 0.5111], ["O", "1a", 0.7705, 0.7296, 0.2394], ["O", "1a", 0.9587, 0.733, 0.967], ["O", "1a", 0.966, 0.957, 0.732], ["O", "1a", 0.9886, 0.5326, 0.2598]], "relaxed_in": "r²SCAN", "starting_structure": "a guess, made by putting other elements into another crystal's structure, and relaxing or resizing it with learned potentials"}, "values": {"bulk_modulus_GPa": 151, "shear_modulus_GPa": 67.5, "young_modulus_GPa": 176, "poisson_ratio": 0.31, "elastically_stable": true, "elastic_constants_GPa": {"C11": 250, "C12": 102, "C13": 101, "C22": 246, "C23": 107, "C33": 245, "C44": 69.8, "C55": 63.4, "C66": 63.7, "C14": -0.1, "C15": -0.2, "C16": -0.5, "C24": -0.2, "C25": -0.1, "C26": -9.1, "C34": 0.9, "C35": 0.3, "C36": 9.4, "C45": 9.3, "C46": 0.2, "C56": 0.2}, "density_g_per_cm3": 5.82, "hydrostatic_bulk_modulus_GPa": 151, "bulk_modulus_bounds_GPa": [151, 151], "shear_modulus_bounds_GPa": [66.8, 68.2], "universal_anisotropy_index": 0.1, "bulk_over_shear_modulus": 2.24, "young_moduli_along_x_y_z_GPa": [192, 181, 181], "linear_compressibilities_along_x_y_z_per_TPa": [2.21, 2.2, 2.21], "longitudinal_sound_speed_km_per_s": 6.44, "transverse_sound_speed_km_per_s": 3.41, "mean_sound_speed_km_per_s": 3.81, "debye_temperature_K": 462, "minimum_lattice_thermal_conductivity_W_per_m_K": 1.2}, "ground_state": {"method": "r²SCAN", "program": "dft", "energy_above_hull_meV_per_atom": 2, "magnetic_order": "none"}, "run_times": {"this_property": ["r²SCAN relaxation in a fixed cell for the elastic constants, 13 runs (40 atoms, 48 k-points): from 68 s (3 steps) to 2.0 min (4 steps) on 16 vCPUs (AMD EPYC), summing to 21 min."]}}